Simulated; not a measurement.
{"formula": "Cs5AuPoO2", "space_group": "P4/mmm", "property": "Bader charges", "method": {"name": "r²SCAN+rVV10, with Bader's analysis of the density", "program": "our DFT code", "known_error": "In our tests on over 100 crystals, our DFT code's and VASP's mean charges of an element differed by 0.01 e in the median, and by about 0.3 e at most, in perchlorates, where our DFT code's match a calculation with all the electrons."}, "notes": ["A Bader charge is not an oxidation state: in a salt it's usually smaller, and in an alloy it also counts how the atoms share the space.", "Our own script averages the atoms' charges, and gives any maximum of the density on a bond between two like atoms of a non-metal or metalloid to those atoms.", "The values leave out spin–orbit coupling.", "The remaining notes are on the crystal's structure and ground state.", "Nearly all the compounds of Po from which the hull is built are copies of like elements' compounds, so a missing competing phase is likelier than usual.", "In our tests on compounds of Rh, Ir, Pd, Pt or Au with oxygen or a halogen, the gap in r²SCAN+rVV10 was typically 30 to 50% narrower than HSE06's, which may itself be too wide."], "structure": {"cell": {"a": 5.954, "c": 9.752}, "sites": [["Cs", "1a", 0, 0, 0], ["Cs", "4i", 0, 0.5, 0.2734], ["Au", "1b", 0, 0, 0.5], ["Po", "1c", 0.5, 0.5, 0], ["O", "2g", 0, 0, 0.2947]], "relaxed_in": "r²SCAN+rVV10", "starting_structure": "a guess, made by putting other elements into another crystal's structure, with its cell estimated from like compounds, by learned potentials and a fit to DFT's volumes"}, "values": {"mean_charges_e": {"Cs": 0.76, "Au": 0.06, "Po": -1.39, "O": -1.23}, "mean_basin_volumes_Å3": {"Cs": 38.6, "Au": 35.6, "Po": 65.2, "O": 16.1}}, "ground_state": {"method": "r²SCAN+rVV10", "program": "our DFT code", "energy_above_hull_meV_per_atom": 0, "magnetic_order": "none"}, "notes_on_the_results": {"notes": ["The basins leave out 6% of the cell, where the density is under 0.001 electrons per bohr³."]}, "run_times": {"this_property": ["Our DFT code, r²SCAN+rVV10 single point with Bader charges (9 atoms, 128 k-points): 49 s on 4 vCPUs (Intel Xeon)."]}}